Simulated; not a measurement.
{"series": "Zr at the Σ7 (321)[-111] symmetric tilt boundary of fcc metals", "what_changes": "the host", "about": "These values are gathered from the members' own records, and the series may have further members that aren't given here. A pair of members is compared in the methods that have both. The methods disagree on it if two put it in opposite orders, each by more than any stated margin, and it's otherwise too close to tell if one is within that margin. Signs are counted likewise. A percentage is null where the mean size is within the margin. Agreement between methods doesn't show that they're right.", "quantities": [{"quantity": "segregation energy, in eV: the guest's lowest form at the boundary less its lowest in the bulk, so negative where it's bound", "methods_and_checks": ["r²SCAN relaxations, from a learned potential's search, with the other methods as single points on those structures, scaled to their own lattices. They're at 0 K, with one guest in a small periodic cell. In our tests on 14 cases in metals, twice the area moved the lowest segregation energy by 0.04 eV on average (6% of the mean size, and at most 0.20 eV), and the change in the work of separation by 0.05 eV on average (5% of the mean size, and at most 0.39 eV). Harder searches on other potentials found a form over 0.05 eV lower, in the bulk or at the boundary, in none of 40 random cases, and on the faces in 1 of 40. This sort missed its lab check, of segregation energies in metals. Differences between guests' enthalpies in one metal were off by 0.43 eV, or 139% of their measured size. The median of three of our higher-energy boundaries stood for a polycrystal. Ours is the lowest site's energy at 0 K, while a measurement is made hot, and averages over many sites."], "members": [{"member": "Cu", "r²SCAN": -1.26, "PBEsol": -1.25, "RPBE": -1.03}, {"member": "Rh", "r²SCAN": -0.41, "PBEsol": -0.46, "RPBE": -0.38}], "agreement": {"margin": 0.05, "all methods": {"on_each_member's_sign": {"agree": 2, "disagree": 0}, "on_each_pair's_order": {"agree": 1, "disagree": 0}}, "PBEsol against r²SCAN": {"on_each_member's_sign": {"agree": 2, "disagree": 0}, "on_each_pair's_order": {"agree": 1, "disagree": 0}, "mean_difference": -0.02, "mean_absolute_difference_as_percent_of_the_mean_size": 3.6, "mean_absolute_difference_in_changes_between_members_as_percent_of_their_mean_size": 7.1}, "RPBE against r²SCAN": {"on_each_member's_sign": {"agree": 2, "disagree": 0}, "on_each_pair's_order": {"agree": 1, "disagree": 0}, "mean_difference": 0.13, "mean_absolute_difference_as_percent_of_the_mean_size": 15.6, "mean_absolute_difference_in_changes_between_members_as_percent_of_their_mean_size": 23.5}}}, {"quantity": "change in the ideal work of separation, in eV for each guest, when the boundary is parted into two free faces, with the guest in its lowest form on or just under either face", "methods_and_checks": ["r²SCAN relaxations, from a learned potential's search, with the other methods as single points on those structures, scaled to their own lattices. They're at 0 K, with one guest in a small periodic cell. In our tests on 14 cases in metals, twice the area moved the lowest segregation energy by 0.04 eV on average (6% of the mean size, and at most 0.20 eV), and the change in the work of separation by 0.05 eV on average (5% of the mean size, and at most 0.39 eV). Harder searches on other potentials found a form over 0.05 eV lower, in the bulk or at the boundary, in none of 40 random cases, and on the faces in 1 of 40. This sort passed its lab check, of the sign of a guest's effect on cohesion in metals. Most of those measurements are loose, and the size of the change is unchecked."], "members": [{"member": "Cu", "r²SCAN": 0.79, "PBEsol": 0.79, "RPBE": 0.59}, {"member": "Rh", "note": "In r²SCAN, on the faces, the cell without the guest is magnetic, which may be an artefact.", "r²SCAN": -0.1, "PBEsol": -0.22, "RPBE": 0.01}], "agreement": {"margin": 0.05, "all methods": {"on_each_member's_sign": {"agree": 1, "disagree": 0, "too_close_to_tell": 1}, "on_each_pair's_order": {"agree": 1, "disagree": 0}}, "PBEsol against r²SCAN": {"on_each_member's_sign": {"agree": 2, "disagree": 0}, "on_each_pair's_order": {"agree": 1, "disagree": 0}, "mean_difference": -0.06, "mean_absolute_difference_as_percent_of_the_mean_size": 13.5, "mean_absolute_difference_in_changes_between_members_as_percent_of_their_mean_size": 13.5}, "RPBE against r²SCAN": {"on_each_member's_sign": {"agree": 1, "disagree": 0, "too_close_to_tell": 1}, "on_each_pair's_order": {"agree": 1, "disagree": 0}, "mean_difference": -0.045, "mean_absolute_difference_as_percent_of_the_mean_size": 34.8, "mean_absolute_difference_in_changes_between_members_as_percent_of_their_mean_size": 34.8}}}]}